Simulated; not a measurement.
{"series": "Adsorption of fluorinating gases on Si(100)-(2×1), with one H on each dimer atom", "what_changes": "the gas", "about": "These values are gathered from the members' own records, and the series may have further members that aren't given here. A pair of members is compared in the methods that have both. The methods disagree on it if two put it in opposite orders, each by more than any stated margin, and it's otherwise too close to tell if one is within that margin. Signs are counted likewise. A percentage is null where the mean size is within the margin. Agreement between methods doesn't show that they're right.", "quantities": [{"quantity": "adsorption energy, in eV", "methods_and_checks": ["Plane-wave PAW DFT, with one adsorbate in a periodic slab's cell. A learned potential proposed the poses, r²SCAN+rVV10 relaxed the best, and the other functionals took its lowest structure, which they relaxed again on metals and left as it was elsewhere, so another form may be lower in them. Each value is for the lowest structure found in which the adsorbate stays whole, counted from the clean slab and the free adsorbate, and is negative for binding. A member that reacted in every start, or in effect in its lowest structure, is missing. Reactions weren't searched for and no barrier was calculated, so a member with no remark on a lower product may be only metastable too. Members can also differ in their cell, as each one's coverage shows, and unlike surfaces in their slab's thickness and in how fully they're ended."], "members": [{"member": "HF", "note": "0.8 per nm²; no bond to the surface; its class is unchecked against measurements", "r²SCAN+rVV10": -0.23, "rev-vdW-DF2": -0.19, "RPBE-D3": -0.15, "HSE06-D3": -0.18, "ωB97M-V": -0.21}, {"member": "NF3", "note": "0.8 per nm²; no bond to the surface; the search also met a lower product of a reaction, at -7.10 eV in r²SCAN+rVV10; its class is unchecked against measurements", "r²SCAN+rVV10": -0.17, "rev-vdW-DF2": -0.13, "RPBE-D3": -0.06, "HSE06-D3": -0.11, "ωB97M-V": -0.17}, {"member": "SF4", "note": "0.8 per nm²; no bond to the surface; the search also met a lower product of a reaction, at -2.56 eV in r²SCAN+rVV10; its class is unchecked against measurements", "r²SCAN+rVV10": -0.29, "rev-vdW-DF2": -0.25, "RPBE-D3": -0.2, "HSE06-D3": -0.28, "ωB97M-V": -0.3}, {"member": "SF6", "note": "0.8 per nm²; no bond to the surface; the search also met a lower product of a reaction, at -3.63 eV in r²SCAN+rVV10; its class is unchecked against measurements", "r²SCAN+rVV10": -0.23, "rev-vdW-DF2": -0.19, "RPBE-D3": -0.17, "HSE06-D3": -0.23, "ωB97M-V": -0.25}, {"member": "ClF3", "note": "0.8 per nm²; Cl partly bonded to the surface's H at 1.94 Å; the search also met a lower product of a reaction, at -11.08 eV in r²SCAN+rVV10; its class is unchecked against measurements", "r²SCAN+rVV10": -0.44, "rev-vdW-DF2": -0.5, "RPBE-D3": -0.37, "HSE06-D3": -0.24, "ωB97M-V": -0.09}, {"member": "XeF2", "note": "0.8 per nm²; no bond to the surface; the search also met a lower product of a reaction, at -6.60 eV in r²SCAN+rVV10; its class is unchecked against measurements", "r²SCAN+rVV10": -0.24, "rev-vdW-DF2": -0.21, "RPBE-D3": -0.21, "HSE06-D3": -0.3, "ωB97M-V": -0.26}], "agreement": {"margin": 0.05, "all methods": {"on_each_member's_sign": {"agree": 6, "disagree": 0}, "on_each_pair's_order": {"agree": 3, "disagree": 5, "too_close_to_tell": 7}}, "rev-vdW-DF2 against r²SCAN+rVV10": {"on_each_member's_sign": {"agree": 6, "disagree": 0}, "on_each_pair's_order": {"agree": 11, "disagree": 0, "too_close_to_tell": 4}, "mean_difference": 0.0217, "mean_absolute_difference_as_percent_of_the_mean_size": 15.6, "mean_absolute_difference_in_changes_between_members_as_percent_of_their_mean_size": 34.4}, "RPBE-D3 against r²SCAN+rVV10": {"on_each_member's_sign": {"agree": 6, "disagree": 0}, "on_each_pair's_order": {"agree": 9, "disagree": 0, "too_close_to_tell": 6}, "mean_difference": 0.0733, "mean_absolute_difference_as_percent_of_the_mean_size": 27.5, "mean_absolute_difference_in_changes_between_members_as_percent_of_their_mean_size": 32.5}, "HSE06-D3 against r²SCAN+rVV10": {"on_each_member's_sign": {"agree": 6, "disagree": 0}, "on_each_pair's_order": {"agree": 7, "disagree": 1, "too_close_to_tell": 7}, "mean_difference": 0.0433, "mean_absolute_difference_as_percent_of_the_mean_size": 23.8, "mean_absolute_difference_in_changes_between_members_as_percent_of_their_mean_size": 98.7}, "ωB97M-V against r²SCAN+rVV10": {"on_each_member's_sign": {"agree": 6, "disagree": 0}, "on_each_pair's_order": {"agree": 4, "disagree": 5, "too_close_to_tell": 6}, "mean_difference": 0.0533, "mean_absolute_difference_as_percent_of_the_mean_size": 26.3, "mean_absolute_difference_in_changes_between_members_as_percent_of_their_mean_size": 128.6}}}]}